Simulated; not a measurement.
{"material": "P6₃/mmc V₂AlC(0001) on I-42m Cu₂CdGeSe₄(103)", "family": "metals on semiconductors and insulators", "design": {"substrate": "Cu2CdGeSe4", "film": "V2AlC", "fit": 1}, "method": "One abrupt interface between two stoichiometric slabs in vacuum, at 0 K, with the film strained to the substrate. Indices are on the axes of each space group's standard setting. Each crystal was relaxed beforehand in r²SCAN+rVV10 in VASP. The learned potential PET-MAD ranked its faces and endings, and with D3 chose the arrangement, and but for magnetic metals and some other magnets set the film's thinning and inner displacements and each slab's far face, which DFT holds as they are. r²SCAN+rVV10 in our DFT code (PAW, 480 eV, dipole correction) relaxed up to 6 Å on each side of the interface, and the same atoms of each slab alone, for up to three pairs of endings. The values are those of the pair with the highest work of separation less the cost of its two cuts, which is the potential's less what the bare slabs gain in DFT. Band edges are those of the unstrained bulk crystals in HSE06, plus any spin–orbit shift from r²SCAN in VASP, lined up by the atoms' potentials in each slab's middle, and followed to the interface along any field there.", "check_against_measurements": {"summary": "The barriers were compared with published measurements on 249 pairs, whatever face was measured and with a pair's two barriers related by its measured gap, and were 0.45 eV off for electrons and 0.53 for holes (root mean square), with the largest misses on wide gaps. Their differences between two substrates under one metal beat predicting none, though for electrons only narrowly without the gaps of over 5 eV, but those between two metals on one substrate didn't: they were 0.44 eV off against 0.38, though 70% of those measured at 0.2 eV or more had the right sign. The works were compared with those of 62 pairs, mostly from liquid drops on ceramics or glass and then raised by 28% (the median by which the solid metals' calculated surface energies exceed their liquids' measured surface tensions), and were 0.76 J/m² too high on average, most of all on nitrides, SiC and diamond, and their differences were worse than predicting none (1.04 against 0.54 J/m²). The dipole is unchecked. Where two metals' barriers were calculated to differ by 0.65 eV or more, the measured difference was typically a third of that, so a ranking of metals is the calculation's, and may not hold in real contacts. The 25 electron barriers that were calculated at 0.6 eV or less, with 1.5 eV or more for holes, were 0.5 eV too low on average. About a fifth of the library was added after this comparison: most of its magnets, ordered alloys and semimetals, every crystal of over 24 atoms, and those with Pr, Nd or a noble gas. Eleven electron barriers with those metals, seven of them Cr's, were then 0.77 eV off, or 0.43 without Cr on BN, which was 2.2 eV too low. Three more were stopped unfinished.", "properties": {"electron barrier": {"bar": "missed, with an error in a change of substrate of 0.63 eV, against a bar of 0.40 and 1.31 for predicting no change", "least_change_taken_as_resolved": "0.65 eV"}, "hole barrier": {"bar": "missed, with an error in a change of substrate of 0.80 eV, against a bar of 0.40 and 1.71 for predicting no change", "least_change_taken_as_resolved": "0.8 eV"}}, "failed": {"a barrier's change between two metals on one substrate": "an error of 0.44 eV, against a bar of 0.40 and 0.38 for predicting no change", "work of separation": "an error in a change of 1.04 J/m², against a bar of 0.45 and 0.54 for predicting no change"}}, "known_limit": "Against measurements of liquid metals on crystals with a gap, this method's works of separation did worse than predicting no change. They are those of ideal, clean faces, and can be many times the measured ones, above all on diamond, SiC and nitrides. Our DFT code often warns that a k-mesh, which is shifted off Γ, lacks the crystal's symmetry. For 107 bulk crystals with that warning, the HSE06 gaps were within 0.1 eV of VASP's. Its effect on the slabs is untested.", "warnings": ["Nothing tests how far the two crystals would react in time, or whether this interface could be grown. Other faces, endings or oxygen contents can give very different values."], "caution": "Some of these results are doubtful; see the notes after them.", "substrate": {"formula": "Cu2CdGeSe4", "space_group": "I-42m", "lattice_lengths_A": [5.754, 5.754, 11.037], "face": "(103)", "cells_in_the_ending": 1, "outer_planes_before_relaxing": "Se, Ge at 0.5 Å, CuSe at 1.2 Å, Se at 1.7 Å", "on_the_relaxed_bare_face": "each element's outermost atom lies at a depth of 0.0 Å for Se, 1.1 Å for Ge, 1.9 Å for Cu and 1.9 Å for Cd", "hse06_gap_eV": 0.83, "r2scan_rvv10_gap_without_spin_orbit_coupling_eV": 0.17, "spin_orbit_coupling_included": true, "bare_ionisation_energy_eV": 5.57, "bare_electron_affinity_eV": 4.74}, "film": {"formula": "V2AlC", "space_group": "P6_3/mmc", "lattice_lengths_A": [2.88, 2.88, 13.097], "face": "(0001)", "cells_in_the_ending": 1, "outer_planes_before_relaxing": "V, C at 1.1 Å, V at 2.3 Å", "on_the_relaxed_bare_face": "each element's outermost atom lies at a depth of 0.0 Å for V, 1.0 Å for C and 4.3 Å for Al", "note": "The lattice lengths are the unstrained crystal's, and the bare levels the strained film's.", "bare_work_function_eV": 4.86}, "fit": "8 cells of V₂AlC(0001) on 1 of Cu₂CdGeSe₄(103), with [11-20] along [010], in 58.9 Å² and 128 atoms; the film is strained by +2.7% and −0.1% in the plane and −0.8% along its normal", "values": {"electron_barrier_eV": 0.32, "hole_barrier_eV": 0.51, "work_of_separation_J_per_m2": 3.22, "shortest_distance_across_A": 2.38, "interface_dipole_eV": -0.2}, "standard_errors": {"electron_barrier_eV": 0.2, "hole_barrier_eV": 0.2, "interface_dipole_eV": 0.2}, "definitions": {"electron_barrier_eV": "The substrate's conduction edge less the Fermi level.", "hole_barrier_eV": "The Fermi level less the substrate's valence edge.", "work_of_separation_J_per_m2": "The energy to part the interface into two relaxed slabs, with the film still strained.", "shortest_distance_across_A": "The shortest distance between an atom of the substrate and one of the film.", "interface_dipole_eV": "How far joining raises the film's levels against the substrate's, from where a common vacuum level puts them.", "standard_errors": "Rough allowances for tied endings, a field in a slab, charge in r²SCAN's bands or a semimetal's gap on the k-mesh. They aren't statistical, and leave out the method's own error."}, "search": ["the learned potential PET-MAD, with D3's dispersion, relaxed 64 placings of 4 pairs of endings, and has a work of separation of 3.57 J/m² for this one", "Cu₂CdGeSe₄ ends, before relaxing and in one cell of its face, in Se, Ge at 0.5 Å, CuSe at 1.2 Å, Se at 1.7 Å", "V₂AlC ends, before relaxing and in one cell of its face, in V, C at 1.1 Å, V at 2.3 Å"], "other_endings": ["in the same DFT with Cu₂CdGeSe₄ ending in Cu, Se at 0.3 Å, Cd at 0.8 Å, Se at 1.2 Å, which ranks 0.33 J/m² behind: electron barrier 0.07 eV, hole barrier 0.75 eV, dipole +0.15 eV and work of separation 2.89 J/m², with a bare ionisation energy of 5.47 eV for Cu₂CdGeSe₄ and V–Se nearest across (its joined cell's furthest atom, of Cu, moved 2.69 Å; less sure, for charge in r²SCAN's own bands and a rearranged joined cell)"], "bonding": "shortest distance across 2.38 Å (V–Ge, the film's atom first); contacts within 1.17 times their covalent radii and 0.7 Å of both atoms' shortest: V–Ge 5.1 per nm² at 2.38–2.76 Å, V–Se 15.3 per nm² at 2.41–2.64 Å, V–Cu 5.1 per nm² at 2.50–2.90 Å", "structure": {"cell_A": [[5.754, 0.0, 0.0], [-2.877, 10.245, 0.0], [0.0, 0.0, 50.4]], "symbols": "Cu Se Cd Se Cu Se Ge Se Cu Se Cd Se Cu Se Ge Se Cu Se Cd Se Cu Se Ge Se Cu Se Cd Se Cu Se Ge Se Cu Se Cd Se Cu Se Ge Se Cu Se Cd Se Cu Se Ge Se Cu Se Cd Se Cu Se Ge Se Cu Se Cd Se Cu Se Ge Se Al V C V Al V C V Al V C V Al V C V Al V C V Al V C V Al V C V Al V C V Al V C V Al V C V Al V C V Al V C V Al V C V Al V C V Al V C V Al V C V", "substrate_atoms": 64, "positions_from_the_learned_potential_A": [[0.03, 5.64, 7.64], [1.67, 4.28, 6.94], [0.47, 2.1, 7.93], [1.87, 0.05, 7.32], [-2.47, 9.2, 8.65], [-1.74, 6.76, 8.43], [2.91, 4.66, 8.93], [4.13, 2.65, 9.45], [2.57, 0.67, 9.5], [1.47, 9.23, 10.09], [0.01, 7.03, 10.45], [1.54, 4.91, 10.91], [-0.04, 3.11, 11.2], [1.33, 1.15, 11.5], [2.88, 9.47, 12.02], [-1.55, 7.54, 12.56], [2.88, 5.56, 12.79], [4.43, 3.76, 13.14], [2.88, 1.65, 13.57], [1.55, 9.78, 13.99], [0.0, 7.98, 14.34], [1.33, 5.99, 14.57], [0.0, 4.07, 15.12], [1.33, 2.15, 15.66], [-0.0, 0.16, 15.89], [-1.33, 8.61, 16.24], [2.88, 6.49, 16.67], [4.43, 4.38, 17.09], [2.88, 2.58, 17.44], [4.2, 0.6, 17.67], [0.0, 8.92, 18.22], [1.33, 7.0, 18.76], [-0.0, 5.01, 18.99], [1.55, 3.21, 19.34], [-0.0, 1.1, 19.77], [-1.33, 9.23, 20.19], [2.88, 7.43, 20.54], [4.2, 5.45, 20.77], [2.88, 3.52, 21.32], [4.2, 1.6, 21.86], [-0.0, 9.86, 22.09], [1.55, 8.06, 22.44], [0.0, 5.95, 22.87], [1.55, 3.83, 23.29], [0.0, 2.04, 23.64], [1.33, 0.05, 23.87], [2.88, 8.37, 24.42], [-1.55, 6.45, 24.96], [2.88, 4.46, 25.19], [4.43, 2.65, 25.51], [2.77, 0.67, 26.03], [1.46, 8.78, 26.34], [0.14, 6.83, 26.66], [1.35, 4.83, 26.98], [-0.29, 3.16, 27.66], [1.24, 1.25, 28.18], [-2.58, 9.41, 27.83], [-1.46, 7.38, 28.43], [3.5, 4.81, 28.55], [2.58, 3.5, 30.74], [0.99, 0.43, 30.46], [4.21, 0.69, 30.67], [-1.47, 8.16, 30.65], [1.09, 6.27, 30.74], [2.58, 8.58, 43.46], [1.14, 9.45, 41.27], [5.45, 0.06, 40.16], [2.58, 8.6, 39.05], [1.14, 9.46, 36.91], [2.56, 8.61, 34.8], [5.43, 0.06, 33.68], [1.13, 9.45, 32.57], [4.02, 6.02, 43.46], [2.58, 6.89, 41.27], [-1.74, 7.74, 40.16], [4.02, 6.04, 39.05], [2.58, 6.9, 36.91], [4.01, 6.02, 34.77], [-1.74, 7.75, 33.76], [2.58, 6.94, 32.58], [-0.3, 8.58, 43.46], [-1.74, 9.45, 41.27], [2.58, 0.06, 40.16], [-0.3, 8.6, 39.05], [-1.74, 9.46, 36.91], [-0.28, 8.6, 34.8], [2.6, 0.05, 33.66], [-1.74, 9.42, 32.65], [1.14, 6.02, 43.46], [-0.3, 6.89, 41.27], [1.14, 7.74, 40.16], [1.14, 6.04, 39.05], [-0.3, 6.9, 36.91], [1.14, 6.02, 34.78], [1.14, 7.73, 33.69], [-0.3, 6.9, 32.61], [2.58, 3.46, 43.46], [1.14, 4.32, 41.27], [2.58, 5.18, 40.16], [2.58, 3.48, 39.05], [1.14, 4.34, 36.91], [2.57, 3.45, 34.74], [2.58, 5.19, 33.63], [1.15, 4.41, 32.51], [-0.3, 3.46, 43.46], [4.02, 4.32, 41.27], [-0.3, 5.18, 40.16], [-0.3, 3.48, 39.05], [4.02, 4.34, 36.91], [-0.28, 3.47, 34.72], [-0.31, 5.19, 33.66], [4.0, 4.3, 32.59], [1.14, 0.9, 43.46], [-0.3, 1.76, 41.27], [1.14, 2.62, 40.16], [1.14, 0.91, 39.05], [-0.3, 1.78, 36.91], [1.16, 0.94, 34.75], [1.15, 2.63, 33.59], [-0.28, 1.68, 32.57], [4.02, 0.9, 43.46], [2.58, 1.76, 41.27], [4.02, 2.62, 40.16], [4.02, 0.91, 39.05], [2.58, 1.78, 36.91], [4.0, 0.94, 34.77], [4.02, 2.6, 33.6], [2.59, 1.75, 32.47]], "relaxed_positions_A": [[0.03, 5.64, 7.64], [1.67, 4.28, 6.94], [0.47, 2.1, 7.93], [1.87, 0.05, 7.32], [-2.47, 9.2, 8.65], [-1.74, 6.76, 8.43], [2.91, 4.66, 8.93], [4.13, 2.65, 9.45], [2.57, 0.67, 9.5], [1.47, 9.23, 10.09], [0.01, 7.03, 10.45], [1.54, 4.91, 10.91], [-0.04, 3.11, 11.2], [1.33, 1.15, 11.5], [2.88, 9.47, 12.02], [-1.55, 7.54, 12.56], [2.88, 5.56, 12.79], [4.43, 3.76, 13.14], [2.88, 1.65, 13.57], [1.55, 9.78, 13.99], [0.0, 7.98, 14.34], [1.33, 5.99, 14.57], [0.0, 4.07, 15.12], [1.33, 2.15, 15.66], [0.0, 0.16, 15.89], [-1.33, 8.61, 16.24], [2.88, 6.49, 16.67], [4.43, 4.38, 17.09], [2.88, 2.58, 17.44], [4.2, 0.6, 17.67], [0.0, 8.92, 18.22], [1.33, 7.0, 18.76], [0.0, 5.01, 18.99], [1.55, 3.21, 19.34], [0.0, 1.1, 19.77], [-1.33, 9.23, 20.19], [2.88, 7.43, 20.54], [4.2, 5.45, 20.77], [2.88, 3.52, 21.32], [4.2, 1.6, 21.86], [0.0, 9.86, 22.09], [1.55, 8.06, 22.44], [0.0, 5.95, 22.87], [1.55, 3.83, 23.29], [0.0, 2.04, 23.64], [1.33, 0.05, 23.87], [2.88, 8.37, 24.42], [-1.55, 6.45, 24.96], [2.88, 4.46, 25.19], [4.44, 2.65, 25.51], [2.74, 0.7, 26.03], [1.45, 8.79, 26.32], [0.13, 6.84, 26.65], [1.35, 4.84, 26.98], [-0.29, 3.17, 27.66], [1.23, 1.26, 28.21], [-2.59, 9.44, 27.81], [-1.51, 7.4, 28.43], [3.51, 4.81, 28.55], [2.58, 3.49, 30.75], [0.99, 0.42, 30.48], [4.21, 0.7, 30.69], [-1.56, 8.11, 30.66], [1.08, 6.27, 30.76], [2.6, 8.59, 43.48], [1.16, 9.45, 41.28], [5.47, 0.06, 40.17], [2.6, 8.6, 39.06], [1.16, 9.47, 36.92], [2.58, 8.6, 34.8], [5.46, 0.06, 33.67], [1.16, 9.44, 32.6], [4.04, 6.02, 43.48], [2.6, 6.89, 41.28], [-1.72, 7.74, 40.17], [4.03, 6.04, 39.06], [2.6, 6.91, 36.92], [4.02, 6.02, 34.79], [-1.72, 7.75, 33.77], [2.63, 6.92, 32.6], [-0.28, 8.59, 43.48], [-1.72, 9.45, 41.28], [2.6, 0.06, 40.17], [-0.28, 8.6, 39.06], [-1.72, 9.47, 36.92], [-0.26, 8.59, 34.81], [2.62, 0.04, 33.66], [-1.71, 9.42, 32.64], [1.16, 6.02, 43.48], [-0.28, 6.89, 41.28], [1.16, 7.74, 40.17], [1.16, 6.04, 39.06], [-0.28, 6.91, 36.92], [1.16, 6.03, 34.77], [1.16, 7.73, 33.68], [-0.31, 6.9, 32.62], [2.6, 3.46, 43.48], [1.16, 4.33, 41.28], [2.6, 5.18, 40.17], [2.6, 3.48, 39.06], [1.16, 4.35, 36.92], [2.59, 3.46, 34.74], [2.59, 5.18, 33.63], [1.15, 4.37, 32.52], [-0.28, 3.46, 43.48], [4.03, 4.33, 41.28], [-0.28, 5.18, 40.17], [-0.28, 3.48, 39.06], [4.03, 4.35, 36.92], [-0.27, 3.48, 34.74], [-0.28, 5.2, 33.69], [4.05, 4.31, 32.61], [1.16, 0.9, 43.48], [-0.28, 1.77, 41.28], [1.16, 2.62, 40.17], [1.16, 0.92, 39.06], [-0.28, 1.79, 36.92], [1.17, 0.93, 34.75], [1.16, 2.62, 33.63], [-0.26, 1.73, 32.58], [4.04, 0.9, 43.48], [2.6, 1.77, 41.28], [4.03, 2.62, 40.17], [4.03, 0.92, 39.06], [2.6, 1.79, 36.92], [4.03, 0.94, 34.76], [4.04, 2.62, 33.61], [2.59, 1.75, 32.49]], "largest_force_eV_per_A": 0.078}, "notes_on_the_results": {"warnings": ["The Fermi level has reached r²SCAN's own valence band, whose carriers hold it back, so the barriers are less sure. The edges are read just behind the relaxed atoms.", "The joined cell has rearranged, moving an atom of Cu in Cu₂CdGeSe₄ by 2.3 Å, and another search could end elsewhere.", "The crystals have begun to react or mix, and the values include that. These atoms have lost at least half of their shortest bonds to their own crystal, and are bonded to the other: 2 Se of Cu₂CdGeSe₄ (from Ge to V), 1 Se of Cu₂CdGeSe₄ (from Cu to V) and 1 Ge of Cu₂CdGeSe₄ (from Se to V)."]}, "run_times": ["structure search with the learned potential PET-MAD and D3 (128 atoms): 348 s on 16 vCPUs (AMD EPYC).", "r²SCAN+rVV10 potentials and edges of a bulk crystal in our DFT code (8 atoms): 15 s on 16 vCPUs (AMD EPYC).", "HSE06 band edges of a bulk crystal in our DFT code (8 atoms): 19 s on 16 vCPUs (AMD EPYC).", "r²SCAN+rVV10 relaxation of a slab in our DFT code, 5 runs (64 to 128 atoms): 53 to 717 s each on 16 vCPUs (AMD EPYC).", "r²SCAN+rVV10 single point of a slab in our DFT code, 5 runs (64 to 128 atoms): 126 to 794 s each on 16 vCPUs (AMD EPYC, Intel Xeon)."]}